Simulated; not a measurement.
{"property": "wetting of a surface by a metal: the energies of its first pseudomorphic layers", "metal": "W", "substrate": "Rh(110)", "series": ["Whole layers on Rh(110), by the metal", "Whole layers of W, by the substrate"], "slab": "The slab was cut from the bulk crystal, and its lowest 3 atoms are held. Its cell has 11 atoms.", "method": "Plane-wave PAW DFT, with a dipole correction, a 18×13 k-mesh shifted off Γ and 0.15 eV of Gaussian smearing, from which the energies are extrapolated to none. r²SCAN+rVV10 (cutoff 450 eV) chose the structures. PBEsol (420 eV), rev-vdW-DF2 (420 eV) and RPBE (420 eV) relaxed those again wherever they give a value, with no wider search. Each of these has its own lattice constant. In the DFT code each final energy had a search for lower electronic states with collinear spins, which doesn't try every magnetic order. There is no spin–orbit, zero-point or thermal term, and no vibrations were calculated. The free atom is in each method's lowest state, which needn't be the real atom's.", "search": "Each layer has one atom in the face's smallest cell. It was relaxed from each deep hollow of the best stack so far. The stacks of two and three were also built whole on the clean slab, with each layer in either of its two deepest places, and relaxed. Each method then relaxed the best again from a shifted start with no symmetry, while the other places may be saddles. The buried layer began as the first, with its atom and the substrate's top one swapped. The face's smallest cell allows nothing with a longer period, such as a slightly denser or looser layer, a dislocation, a ripple, or an alloy or antiferromagnetic order within a layer, any of which could lie lower. The clean face is unreconstructed too, which favours wetting where the real one reconstructs.", "definitions": "A layer's energy is the best stack's with it less the best without it, for each atom, over the unstrained bulk metal. If the first is negative, a whole layer is lower than large islands on this bare surface, so the metal wets it in equilibrium. If it's positive, this pseudomorphic layer alone doesn't wet.", "known_errors": "This method missed our own mark against measurements. In r²SCAN+rVV10 the first layer's sign gave the observed growth in 29 of 35 pairs, and wrongly said 'wets' in 1 and 'does not wet' in 5, while guessing that metals alone are wetted gets 29. Most of the latter misses are cobalt's. Real growth needn't be in equilibrium, and no nitride or carbide was among those pairs. On twelve of their own faces, metals' layers, which should be zero, were within 0.04 eV of it (about 1% of their cohesive energies). The smallest cell can hold a layer that isn't stable. ", "doubts": ["Some of these results are doubtful; see the notes after them."], "layers'_energies_over_the_bulk_metal_eV": {"layer 1": {"r²SCAN+rVV10": 0.43, "PBEsol": 0.32, "rev-vdW-DF2": 0.32, "RPBE": 0.43}, "layer 2": {"r²SCAN+rVV10": 0.49, "PBEsol": 0.4, "rev-vdW-DF2": 0.39, "RPBE": 0.45}, "layer 3": {"r²SCAN+rVV10": 0.43, "PBEsol": 0.4, "rev-vdW-DF2": 0.36, "RPBE": 0.34}}, "agreement_on_the_sign": {"layer 1": "all 4 methods agree", "layer 2": "all 4 methods agree", "layer 3": "all 4 methods agree"}, "first_layer's_change_of_the_surface_energy_J_per_m2": {"r²SCAN+rVV10": 0.68, "PBEsol": 0.51, "rev-vdW-DF2": 0.51, "RPBE": 0.66}, "first_layer's_binding_against_free_atoms_eV": {"r²SCAN+rVV10": 7.92, "PBEsol": 8.82, "rev-vdW-DF2": 8.41, "RPBE": 7.22}, "first_layer_buried_under_the_substrate's_top_layer_over_lying_on_it_eV": {"r²SCAN+rVV10": -0.99, "PBEsol": -0.97, "rev-vdW-DF2": -0.96, "RPBE": -1.01}, "free_atom's_unpaired_electrons": {"r²SCAN+rVV10": 6.0, "PBEsol": 6.0, "rev-vdW-DF2": 6.0, "RPBE": 6.0}, "bulk_metal_cohesive_energy_eV": {"r²SCAN+rVV10": 8.35, "PBEsol": 9.14, "rev-vdW-DF2": 8.73, "RPBE": 7.65}, "in_r²SCAN+rVV10": {"surface_cell_ang": [[2.679, 0.0], [0.0, 3.788]], "bulk_metal": "bcc, with a = 3.162 Å", "principal_strains_of_the_layers_percent": {"against fcc (110) at the same volume per atom": [-4.9, -4.9]}, "clean_slab": {"work_function_eV": 4.58}, "with 1 layer": {"neighbours_beneath_from_the_first_layer_up": ["1 Rh at 2.55 Å and 4 Rh at 2.57 Å, and straight above Rh at a depth of 2.55 Å"], "bader_charges_from_the_first_layer_up_e": [0.62], "Hirshfeld_moments_from_the_first_layer_up_muB": [0.0], "top_layer's_d_band_centre_within_-10_to_8_eV_of_the_Fermi_level_eV": -0.24, "work_function_eV": 4.24, "atoms_ang": ["Rh 0.000 0.000 2.000", "Rh 1.339 1.894 3.339", "Rh 0.000 0.000 4.679", "Rh 1.339 1.894 6.030", "Rh 0.000 0.000 7.342", "Rh 1.339 1.894 8.677", "Rh 0.000 0.000 10.025", "Rh 1.339 1.894 11.361", "Rh 0.000 0.000 12.707", "Rh 1.339 1.894 14.079", "Rh 0.000 0.000 15.520", "W 1.339 1.894 16.630"]}, "with 2 layers": {"neighbours_beneath_from_the_first_layer_up": ["4 Rh at 2.66 Å and 1 Rh at 2.70 Å, and straight above Rh at a depth of 2.70 Å", "4 W at 2.77 Å and 1 Rh at 2.81 Å, and straight above Rh at a depth of 2.81 Å"], "bader_charges_from_the_first_layer_up_e": [0.52, 0.01], "Hirshfeld_moments_from_the_first_layer_up_muB": [0.0, -0.14], "top_layer's_d_band_centre_within_-10_to_8_eV_of_the_Fermi_level_eV": 0.06, "work_function_eV": 4.48, "atoms_ang": ["Rh 0.000 0.000 2.000", "Rh 1.339 1.894 3.339", "Rh 0.000 0.000 4.679", "Rh 1.339 1.894 6.032", "Rh 0.000 0.000 7.336", "Rh 1.339 1.894 8.685", "Rh 0.000 0.000 10.024", "Rh 1.339 1.894 11.343", "Rh 0.000 0.000 12.722", "Rh 1.339 1.894 14.059", "Rh 0.000 0.000 15.464", "W 1.339 1.894 16.762", "W 2.678 3.788 18.275"]}, "with 3 layers": {"neighbours_beneath_from_the_first_layer_up": ["2 Rh at 2.62 Å, 2 Rh at 2.63 Å and 1 Rh at 2.65 Å, and straight above Rh at a depth of 2.65 Å", "2 W at 2.83 Å, 2 W at 2.86 Å and 1 Rh at 2.86 Å, and straight above Rh at a depth of 2.86 Å", "2 W at 2.61 Å and 2 W at 2.89 Å"], "bader_charges_from_the_first_layer_up_e": [0.59, 0.07, -0.05], "Hirshfeld_moments_from_the_first_layer_up_muB": [-0.01, 0.0, -0.01], "top_layer's_d_band_centre_within_-10_to_8_eV_of_the_Fermi_level_eV": 0.05, "work_function_eV": 4.43, "atoms_ang": ["Rh 0.000 0.000 2.000", "Rh 1.339 1.894 3.339", "Rh 0.000 0.000 4.679", "Rh 1.339 1.894 6.031", "Rh 0.000 0.000 7.337", "Rh 1.339 1.894 8.681", "Rh 0.001 0.000 10.023", "Rh 1.340 1.894 11.344", "Rh -0.002 0.000 12.715", "Rh 1.341 1.894 14.062", "Rh -0.011 0.000 15.495", "W 1.339 1.894 16.714", "W 2.653 3.788 18.358", "W 4.279 5.682 19.806"]}, "with the buried layer": {"top_atoms_ang": ["Rh 0.000 0.000 12.724", "Rh 1.339 1.894 14.097", "W 0.000 0.000 15.399", "Rh 1.339 1.894 16.731"]}}, "notes_on_the_results": {"doubts": ["The clean slab is magnetic in r²SCAN+rVV10, which may be an artefact, and the energies there include whatever of that magnetism the metal quenches."]}, "run_times": ["r²SCAN+rVV10 relaxation of a bulk metal in the DFT code, 2 runs (1 atoms): 9 s each on 8 vCPUs (AMD EPYC).", "r²SCAN+rVV10 relaxation of a clean slab (11 atoms): 296 s on 16 vCPUs (AMD EPYC).", "r²SCAN+rVV10 relaxation of whole layers, with the search for lower states, in the DFT code, 17 runs (12 to 14 atoms): 239 to 1,287 s each on 8 vCPUs (AMD EPYC, AMD EPYC 9755, Intel Xeon).", "r²SCAN+rVV10 relaxation of whole layers from a shifted start, with no symmetry, in the DFT code, 4 runs (12 to 14 atoms): 166 to 234 s each on 8 vCPUs (AMD EPYC).", "PBEsol relaxation of a bulk metal in the DFT code, 2 runs (1 atoms): 8 s each on 8 vCPUs (AMD EPYC).", "PBEsol relaxation of a clean slab (11 atoms): 32 s on 16 vCPUs (AMD EPYC).", "PBEsol relaxation of whole layers, with the search for lower states, in the DFT code, 4 runs (12 to 14 atoms): 85 to 183 s each on 8 vCPUs (AMD EPYC).", "PBEsol relaxation of whole layers from a shifted start, with no symmetry, in the DFT code, 4 runs (12 to 14 atoms): 53 to 91 s each on 8 vCPUs (AMD EPYC).", "rev-vdW-DF2 relaxation of a bulk metal in the DFT code, 2 runs (1 atoms): 8 to 12 s each on 8 vCPUs (AMD EPYC).", "rev-vdW-DF2 relaxation of a clean slab (11 atoms): 38 s on 16 vCPUs (AMD EPYC).", "rev-vdW-DF2 relaxation of whole layers, with the search for lower states, in the DFT code, 4 runs (12 to 14 atoms): 100 to 208 s each on 8 vCPUs (AMD EPYC).", "rev-vdW-DF2 relaxation of whole layers from a shifted start, with no symmetry, in the DFT code, 4 runs (12 to 14 atoms): 60 to 159 s each on 8 vCPUs (AMD EPYC, Intel Xeon).", "RPBE relaxation of a bulk metal in the DFT code, 2 runs (1 atoms): 7 to 8 s each on 8 vCPUs (AMD EPYC).", "RPBE relaxation of a clean slab (11 atoms): 40 s on 16 vCPUs (AMD EPYC).", "RPBE relaxation of whole layers, with the search for lower states, in the DFT code, 4 runs (12 to 14 atoms): 100 to 263 s each on 8 vCPUs (AMD EPYC).", "RPBE relaxation of whole layers from a shifted start, with no symmetry, in the DFT code, 4 runs (12 to 14 atoms): 53 to 101 s each on 8 vCPUs (AMD EPYC).", "r²SCAN+rVV10 single point of a clean slab, with the search for lower states, in the DFT code (11 atoms): 188 s on 16 vCPUs (AMD EPYC).", "r²SCAN+rVV10 states of a free atom in the DFT code (1 atoms): 31 s on 8 vCPUs (AMD EPYC).", "PBEsol single point of a clean slab, with the search for lower states, in the DFT code (11 atoms): 56 s on 16 vCPUs (AMD EPYC).", "PBEsol states of a free atom in the DFT code (1 atoms): 13 s on 8 vCPUs (AMD EPYC).", "rev-vdW-DF2 single point of a clean slab, with the search for lower states, in the DFT code (11 atoms): 64 s on 16 vCPUs (AMD EPYC).", "rev-vdW-DF2 states of a free atom in the DFT code (1 atoms): 30 s on 8 vCPUs (AMD EPYC).", "RPBE single point of a clean slab, with the search for lower states, in the DFT code (11 atoms): 69 s on 16 vCPUs (AMD EPYC).", "RPBE states of a free atom in the DFT code (1 atoms): 13 s on 8 vCPUs (AMD EPYC)."]}